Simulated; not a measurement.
{"property": "wetting of a surface by a metal: the energies of its first pseudomorphic layers", "metal": "Pd", "substrate": "bare TiC(100)", "series": ["Whole layers on bare TiC(100), by the metal", "Whole layers of Pd, by the substrate"], "slab": "The slab was cut from the bulk crystal, with 4 atomic layers. The lowest 2 are held at the bulk's places. Its cell has 8 atoms. ", "method": "Plane-wave PAW DFT, with a dipole correction, a 16×16 k-mesh shifted off Γ and 0.15 eV of Gaussian smearing, from which the energies are extrapolated to none. r²SCAN+rVV10 (cutoff 450 eV) chose the structures. PBEsol (420 eV), rev-vdW-DF2 (420 eV) and RPBE (420 eV) relaxed those again wherever they give a value, with no wider search. All are on r²SCAN+rVV10's lattice. In the DFT code each final energy had a search for lower electronic states with collinear spins, which doesn't try every magnetic order. There is no spin–orbit, zero-point or thermal term, and no vibrations were calculated. The free atom is in each method's lowest state, which needn't be the real atom's.", "search": "Each layer has one atom in the face's smallest cell. It was relaxed from several symmetric places on each of the lowest stacks so far. Each method then relaxed the best again from a shifted start with no symmetry, while the other places may be saddles. The face's smallest cell allows nothing with a longer period, such as a slightly denser or looser layer, a dislocation, a ripple, or an alloy or antiferromagnetic order within a layer, any of which could lie lower. The clean face is unreconstructed too, which favours wetting where the real one reconstructs.", "definitions": "A layer's energy is the best stack's with it less the best without it, for each atom, over the unstrained bulk metal. If the first is negative, a whole layer is lower than large islands on this bare surface, so the metal wets it in equilibrium. If it's positive, this pseudomorphic layer alone doesn't wet.", "known_errors": "This method missed our own mark against measurements. In r²SCAN+rVV10 the first layer's sign gave the observed growth in 29 of 35 pairs, and wrongly said 'wets' in 1 and 'does not wet' in 5, while guessing that metals alone are wetted gets 29. Most of the latter misses are cobalt's. Real growth needn't be in equilibrium, and no nitride or carbide was among those pairs. On twelve of their own faces, metals' layers, which should be zero, were within 0.04 eV of it (about 1% of their cohesive energies). The smallest cell can hold a layer that isn't stable. ", "doubts": ["Bulk Pd is magnetic in r²SCAN+rVV10 and RPBE, which the real metal isn't."], "layers'_energies_over_the_bulk_metal_eV": {"layer 1": {"r²SCAN+rVV10": 0.22, "PBEsol": 0.15, "rev-vdW-DF2": 0.1, "RPBE": 0.05}, "layer 2": {"r²SCAN+rVV10": 0.08, "PBEsol": 0.05, "rev-vdW-DF2": 0.01, "RPBE": -0.03}, "layer 3": {"r²SCAN+rVV10": 0.01, "PBEsol": 0.02, "rev-vdW-DF2": 0.04, "RPBE": 0.04}}, "agreement_on_the_sign": {"layer 1": "all 4 methods agree", "layer 2": "too close to tell, as a value is within 0.04 eV of zero", "layer 3": "too close to tell, as a value is within 0.04 eV of zero"}, "first_layer's_change_of_the_surface_energy_J_per_m2": {"r²SCAN+rVV10": 0.38, "PBEsol": 0.26, "rev-vdW-DF2": 0.17, "RPBE": 0.09}, "first_layer's_binding_against_free_atoms_eV": {"r²SCAN+rVV10": 4.22, "PBEsol": 4.29, "rev-vdW-DF2": 3.92, "RPBE": 3.04}, "free_atom's_unpaired_electrons": {"r²SCAN+rVV10": 0.0, "PBEsol": 0.0, "rev-vdW-DF2": 0.0, "RPBE": 0.0}, "bulk_metal_cohesive_energy_eV": {"r²SCAN+rVV10": 4.44, "PBEsol": 4.44, "rev-vdW-DF2": 4.02, "RPBE": 3.09}, "in_r²SCAN+rVV10": {"surface_cell_ang": [[2.542, -1.695], [1.695, 2.542]], "bulk_metal": "fcc, with a = 3.890 Å", "principal_strains_of_the_layers_percent": {"against its own fcc (100)": [11.1, 11.1], "against bcc (100) at the same volume per atom": [-1.1, -1.1]}, "clean_slab": {"work_function_eV": 4.52}, "with 1 layer": {"neighbours_beneath_from_the_first_layer_up": ["1 C at 1.99 Å, and straight above C at a depth of 1.99 Å"], "top_layer's_other_places_over_this_one_eV": {"2 C at 2.41 Å and 2 Ti at 2.55 Å": 0.46, "1 Ti at 2.37 Å, and straight above Ti at a depth of 2.37 Å": 1.2}, "bader_charges_from_the_first_layer_up_e": [-0.2], "Hirshfeld_moments_from_the_first_layer_up_muB": [0.0], "top_layer's_d_band_centre_within_-10_to_8_eV_of_the_Fermi_level_eV": -2.27, "work_function_eV": 3.55, "atoms_ang": ["Ti 0.000 0.000 2.000", "C 2.118 0.424 2.000", "C 0.000 0.000 4.160", "Ti 2.118 0.424 4.160", "Ti 0.000 0.000 6.296", "C 2.118 0.424 6.315", "Ti 2.118 0.424 8.411", "C 0.000 0.000 8.440", "Pd 0.000 0.000 10.430"]}, "with 2 layers": {"neighbours_beneath_from_the_first_layer_up": ["1 C at 2.00 Å, and straight above C at a depth of 2.00 Å", "4 Pd at 2.74 Å, and straight above Ti at a depth of 3.68 Å"], "bader_charges_from_the_first_layer_up_e": [-0.1, -0.09], "Hirshfeld_moments_from_the_first_layer_up_muB": [0.0, 0.0], "top_layer's_d_band_centre_within_-10_to_8_eV_of_the_Fermi_level_eV": -1.31, "work_function_eV": 5.31, "atoms_ang": ["Ti 0.000 0.000 2.000", "C 2.118 0.424 2.000", "C 0.000 0.000 4.160", "Ti 2.118 0.424 4.160", "Ti 0.000 0.000 6.306", "C 2.118 0.424 6.310", "Ti 2.118 0.424 8.433", "C 0.000 0.000 8.429", "Pd 0.000 0.000 10.430", "Pd 2.118 0.424 12.109"]}, "with 3 layers": {"neighbours_beneath_from_the_first_layer_up": ["1 C at 2.00 Å, and straight above C at a depth of 2.00 Å", "4 Pd at 2.72 Å, and straight above Ti at a depth of 3.66 Å", "4 Pd at 2.66 Å, and straight above Pd at a depth of 3.20 Å"], "bader_charges_from_the_first_layer_up_e": [-0.12, -0.03, -0.03], "Hirshfeld_moments_from_the_first_layer_up_muB": [0.06, 0.23, 0.27], "top_layer's_d_band_centre_within_-10_to_8_eV_of_the_Fermi_level_eV": -1.59, "work_function_eV": 4.83, "atoms_ang": ["Ti 0.000 0.000 2.000", "C 2.118 0.424 2.000", "C 0.000 0.000 4.160", "Ti 2.118 0.424 4.160", "Ti 0.000 0.000 6.302", "C 2.118 0.424 6.312", "Ti 2.118 0.424 8.422", "C 0.000 0.000 8.434", "Pd 0.000 0.000 10.436", "Pd 2.118 0.424 12.083", "Pd 4.237 0.847 13.634"]}}, "run_times": ["r²SCAN+rVV10 relaxation of a clean slab (8 atoms): 42 s on 16 vCPUs (AMD EPYC).", "r²SCAN+rVV10 relaxation of whole layers, with the search for lower states, in the DFT code, 8 runs (9 to 11 atoms): 89 to 373 s each on 8 vCPUs (AMD EPYC).", "r²SCAN+rVV10 relaxation of whole layers from a shifted start, with no symmetry, in the DFT code, 7 runs (9 to 11 atoms): 45 to 176 s each on 8 vCPUs (AMD EPYC).", "PBEsol relaxation of a clean slab (8 atoms): 7 s on 16 vCPUs (AMD EPYC).", "PBEsol relaxation of whole layers, with the search for lower states, in the DFT code, 3 runs (9 to 11 atoms): 40 to 50 s each on 8 vCPUs (AMD EPYC).", "PBEsol relaxation of whole layers from a shifted start, with no symmetry, in the DFT code, 3 runs (9 to 11 atoms): 37 to 43 s each on 8 vCPUs (AMD EPYC, Intel Xeon).", "rev-vdW-DF2 relaxation of a clean slab (8 atoms): 9 s on 16 vCPUs (AMD EPYC).", "rev-vdW-DF2 relaxation of whole layers, with the search for lower states, in the DFT code, 3 runs (9 to 11 atoms): 56 to 76 s each on 8 vCPUs (AMD EPYC).", "rev-vdW-DF2 relaxation of whole layers from a shifted start, with no symmetry, in the DFT code, 3 runs (9 to 11 atoms): 35 to 44 s each on 8 vCPUs (AMD EPYC).", "RPBE relaxation of a clean slab (8 atoms): 9 s on 16 vCPUs (AMD EPYC).", "RPBE relaxation of whole layers, with the search for lower states, in the DFT code, 3 runs (9 to 11 atoms): 53 to 57 s each on 8 vCPUs (AMD EPYC).", "RPBE relaxation of whole layers from a shifted start, with no symmetry, in the DFT code, 3 runs (9 to 11 atoms): 36 to 52 s each on 8 vCPUs (AMD EPYC).", "r²SCAN+rVV10 single point of a clean slab, with the search for lower states, in the DFT code (8 atoms): 41 s on 16 vCPUs (AMD EPYC).", "r²SCAN+rVV10 states of a free atom in the DFT code (1 atoms): 108 s on 8 vCPUs (AMD EPYC).", "r²SCAN+rVV10 relaxation of a bulk metal in the DFT code (1 atoms): 9 s on 8 vCPUs (AMD EPYC).", "PBEsol single point of a clean slab, with the search for lower states, in the DFT code (8 atoms): 27 s on 16 vCPUs (AMD EPYC).", "PBEsol states of a free atom in the DFT code (1 atoms): 14 s on 8 vCPUs (AMD EPYC).", "PBEsol relaxation of a bulk metal in the DFT code (1 atoms): 7 s on 8 vCPUs (AMD EPYC).", "rev-vdW-DF2 single point of a clean slab, with the search for lower states, in the DFT code (8 atoms): 26 s on 16 vCPUs (AMD EPYC).", "rev-vdW-DF2 states of a free atom in the DFT code (1 atoms): 28 s on 8 vCPUs (AMD EPYC).", "rev-vdW-DF2 relaxation of a bulk metal in the DFT code (1 atoms): 9 s on 8 vCPUs (AMD EPYC).", "RPBE single point of a clean slab, with the search for lower states, in the DFT code (8 atoms): 24 s on 16 vCPUs (AMD EPYC).", "RPBE states of a free atom in the DFT code (1 atoms): 18 s on 8 vCPUs (AMD EPYC).", "RPBE relaxation of a bulk metal in the DFT code (1 atoms): 12 s on 8 vCPUs (AMD EPYC)."]}